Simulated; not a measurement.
{"material": "I-42m Cu₂ZnGeS₄(110) on F-43m YNiSb(110)", "family": "junctions of semiconductors and insulators", "design": {"substrate": "YNiSb", "film": "Cu2ZnGeS4", "fit": 1}, "method": "One abrupt interface between two stoichiometric slabs in vacuum, at 0 K, with the film strained to the substrate. Indices are on the axes of each space group's standard setting. Each crystal was relaxed beforehand in r²SCAN+rVV10 in VASP. The learned potential PET-MAD ranked its faces and endings, and with D3 chose the arrangement, and but for magnetic metals and some other magnets set the film's thinning and inner displacements and each slab's far face, which DFT holds as they are. r²SCAN+rVV10 in our DFT code (PAW, 480 eV, dipole correction) relaxed up to 6 Å on each side of the interface, and the same atoms of each slab alone, for up to three pairs of endings. The values are those of the pair with the highest work of separation less the cost of its two cuts, which is the potential's less what the bare slabs gain in DFT. Band edges are those of the unstrained bulk crystals in HSE06, plus any spin–orbit shift from r²SCAN in VASP, lined up by the atoms' potentials in each slab's middle, and followed to the interface along any field there.", "check_against_measurements": {"summary": "The valence offsets were compared with published measurements on 103 pairs, whatever face was measured, and the conduction offsets on 40, many of them derived from measured gaps. They were 0.91 and 0.93 eV off (root mean square). Half of the valence offsets were within 0.38 eV, but 19 missed by over 1 eV, and the worst by 3.9 eV. Sorted afterwards, those with a face that is said to be made neutral by a partly filled plane, or with a warning of a field, did no better than predicting no change, and those with a gap of over 6 eV were about 1.2 eV off. The work and the dipole are unchecked. About a fifth of the library was added after this comparison: most of its magnets, ordered alloys and semimetals, every crystal of over 24 atoms, and those with Pr, Nd or a noble gas.", "properties": {"valence offset": {"bar": "missed, with a mean error in a change of 0.92 eV, against a bar of 0.35 and 1.76 for predicting no change", "least_change_taken_as_resolved": "0.95 eV"}, "conduction offset": {"bar": "missed, with a mean error in a change of 0.70 eV, against a bar of 0.35 and 1.42 for predicting no change", "least_change_taken_as_resolved": "0.95 eV"}}}, "known_limit": "Our DFT code often warns that a k-mesh, which is shifted off Γ, lacks the crystal's symmetry. For 107 bulk crystals with that warning, the HSE06 gaps were within 0.1 eV of VASP's. Its effect on the slabs is untested.", "warnings": ["Nothing tests how far the two crystals would react in time, or whether this interface could be grown. Other faces, endings or oxygen contents can give very different values."], "caution": "Some of these results are doubtful; see the notes after them.", "substrate": {"formula": "YNiSb", "space_group": "F-43m", "lattice_lengths_A": [6.312, 6.312, 6.312], "face": "(110)", "cells_in_the_ending": 1, "outer_planes_before_relaxing": "YNiSb, YNiSb at 2.2 Å", "on_the_relaxed_bare_face": "each element's outermost atom lies at a depth of 0.0 Å for Sb, 0.1 Å for Y and 0.3 Å for Ni", "hse06_gap_eV": 0.4, "r2scan_rvv10_gap_without_spin_orbit_coupling_eV": 0.4, "spin_orbit_coupling_included": true, "bare_ionisation_energy_eV": 3.8, "bare_electron_affinity_eV": 3.4}, "film": {"formula": "Cu2ZnGeS4", "space_group": "I-42m", "lattice_lengths_A": [5.262, 5.262, 10.58], "face": "(110)", "cells_in_the_ending": 1, "outer_planes_before_relaxing": "CuS, ZnGeS₂ at 1.9 Å (the cut goes through a plane of Cu₂S₂, and leaves it partly filled, with CuS)", "on_the_relaxed_bare_face": "each element's outermost atom lies at a depth of 0.0 Å for S, 0.8 Å for Cu, 1.8 Å for Ge and 2.4 Å for Zn", "note": "The lattice lengths are the unstrained crystal's, and the bare levels the strained film's.", "hse06_gap_eV": 1.66, "r2scan_rvv10_gap_without_spin_orbit_coupling_eV": 0.8, "spin_orbit_coupling_included": true, "bare_ionisation_energy_eV": 6.16, "bare_electron_affinity_eV": 4.5}, "fit": "2 cells of Cu₂ZnGeS₄(110) on 3 of YNiSb(110), with [1-10] along [1-1-2], in 84.5 Å² and 186 atoms; the film is strained by +3.9% and +3.3% in the plane and −2.5% along its normal", "values": {"valence_offset_eV": -0.81, "conduction_offset_eV": 0.45, "work_of_separation_J_per_m2": 1.7, "shortest_distance_across_A": 2.32, "interface_dipole_eV": 1.56, "alignment": "straddling (type I), with the lower conduction edge in YNiSb and the higher valence edge in YNiSb"}, "standard_errors": {}, "definitions": {"valence_offset_eV": "The film's valence edge less the substrate's.", "conduction_offset_eV": "The film's conduction edge less the substrate's.", "work_of_separation_J_per_m2": "The energy to part the interface into two relaxed slabs, with the film still strained.", "shortest_distance_across_A": "The shortest distance between an atom of the substrate and one of the film.", "interface_dipole_eV": "How far joining raises the film's levels against the substrate's, from where a common vacuum level puts them."}, "search": ["the learned potential PET-MAD, with D3's dispersion, relaxed 32 placings, and has a work of separation of 1.76 J/m² for this one", "YNiSb ends, before relaxing and in one cell of its face, in YNiSb, YNiSb at 2.2 Å", "Cu₂ZnGeS₄ ends, before relaxing and in one cell of its face, in CuS, ZnGeS₂ at 1.9 Å (the cut goes through a plane of Cu₂S₂, and leaves it partly filled, with CuS)"], "other_endings": [], "bonding": "shortest distance across 2.32 Å (S–Ni, the film's atom first); contacts within 1.17 times their covalent radii and 0.7 Å of both atoms' shortest: S–Ni 2.4 per nm² at 2.32 Å, Cu–Ni 2.4 per nm² at 2.50–2.56 Å, S–Y 7.1 per nm² at 2.52–2.94 Å, Cu–Sb 4.7 per nm² at 2.62–2.74 Å, Ge–Y 1.2 per nm² at 3.01 Å", "structure": {"cell_A": [[4.463, 6.312, 0.0], [-8.927, 6.312, 0.0], [0.0, 0.0, 57.6]], "symbols": "Y Ni Sb Y Ni Sb Y Ni Sb Y Ni Sb Y Ni Sb Y Ni Sb Y Ni Sb Y Ni Sb Y Ni Sb Y Ni Sb Y Ni Sb Y Ni Sb Y Ni Sb Y Ni Sb Y Ni Sb Y Ni Sb Y Ni Sb Y Ni Sb Y Ni Sb Y Ni Sb Y Ni Sb Y Ni Sb Y Ni Sb Y Ni Sb Y Ni Sb Y Ni Sb Y Ni Sb Y Ni Sb Y Ni Sb Y Ni Sb Cu S Zn Ge S S S Cu Cu S Zn Ge S S S Cu Cu S Zn Ge S S S Cu Cu S Zn Ge S S S Cu Cu S Zn Ge S S S Cu Cu S Zn Ge S S S Cu Cu S Zn Ge S S S Cu Cu S Zn Ge S S S Cu Cu S Zn Ge S S S Cu Cu S Zn Ge S S S Cu Cu S Zn Ge S S S Cu Cu S Zn Ge S S S Cu", "substrate_atoms": 90, "positions_from_the_learned_potential_A": [[-2.23, 9.51, 7.18], [-4.47, 7.82, 7.37], [-2.23, 6.38, 7.12], [-4.46, 6.31, 9.43], [-2.23, 11.02, 9.42], [-4.47, 9.48, 9.4], [-2.23, 9.47, 11.65], [-4.46, 7.89, 11.65], [-2.23, 6.31, 11.65], [-4.46, 6.31, 13.88], [-6.69, 4.73, 13.88], [-4.46, 9.47, 13.88], [-2.23, 9.47, 16.12], [-4.46, 7.89, 16.12], [-2.23, 6.31, 16.12], [-4.46, 6.31, 18.35], [-6.69, 4.73, 18.35], [-4.46, 9.47, 18.35], [-2.23, 9.47, 20.58], [-4.46, 7.89, 20.58], [-2.23, 6.31, 20.58], [-4.48, 6.32, 22.84], [-2.23, 11.05, 22.82], [-4.46, 9.46, 22.82], [-2.24, 9.47, 25.06], [-4.46, 7.86, 25.12], [-2.22, 6.34, 25.02], [-4.4, 6.47, 27.6], [-6.75, 4.8, 27.23], [-4.47, 9.58, 27.38], [2.23, 3.2, 7.18], [-0.0, 1.51, 7.37], [-6.69, 6.38, 7.12], [-4.46, 12.62, 9.43], [2.23, 4.71, 9.42], [-0.0, 3.17, 9.4], [2.23, 3.16, 11.65], [0.0, 1.58, 11.65], [-6.69, 6.31, 11.65], [0.0, 0.0, 13.88], [2.23, 4.73, 13.88], [0.0, 3.16, 13.88], [-6.69, 9.47, 16.12], [0.0, 1.58, 16.12], [-6.69, 6.31, 16.12], [0.0, 0.0, 18.35], [2.23, 4.73, 18.35], [0.0, 3.16, 18.35], [2.23, 3.16, 20.58], [0.0, 1.58, 20.58], [-6.69, 6.31, 20.58], [-8.91, 6.3, 22.81], [2.24, 4.73, 22.8], [0.0, 3.15, 22.78], [-6.7, 9.43, 25.03], [-0.02, 1.55, 25.04], [-6.73, 6.32, 25.11], [4.22, 6.46, 27.52], [2.22, 4.58, 27.11], [-0.09, 3.24, 27.15], [-2.23, 3.2, 7.18], [-0.0, 7.82, 7.37], [2.23, 6.38, 7.12], [0.0, 6.31, 9.43], [-2.23, 4.71, 9.42], [-4.47, 3.17, 9.4], [-2.23, 3.16, 11.65], [0.0, 7.89, 11.65], [2.23, 6.31, 11.65], [0.0, 6.31, 13.88], [-2.23, 4.73, 13.88], [-4.46, 3.16, 13.88], [-2.23, 3.16, 16.12], [-0.0, 7.89, 16.12], [2.23, 6.31, 16.12], [0.0, 6.31, 18.35], [-2.23, 4.73, 18.35], [-4.46, 3.16, 18.35], [-2.23, 3.16, 20.58], [-0.0, 7.89, 20.58], [2.23, 6.31, 20.58], [0.0, 6.31, 22.8], [-2.24, 4.77, 22.77], [-0.01, 9.48, 22.77], [-2.23, 3.18, 24.96], [0.01, 7.94, 24.97], [2.27, 6.32, 25.02], [0.15, 6.51, 27.28], [-2.17, 4.83, 27.14], [-4.37, 3.35, 27.16], [-2.94, 5.06, 49.68], [-2.46, 3.17, 50.48], [-5.76, 5.33, 48.14], [-1.5, 2.6, 48.64], [-1.52, 9.45, 48.66], [-3.8, 6.56, 48.46], [-2.65, 3.25, 46.76], [-0.38, 8.81, 46.77], [-2.59, 5.55, 46.71], [-7.14, 6.45, 46.66], [-1.5, 2.45, 44.9], [-5.98, 5.61, 44.9], [-3.81, 6.36, 44.89], [-1.49, 9.63, 44.9], [-7.13, 6.43, 43.13], [-2.6, 5.59, 43.08], [-0.37, 8.74, 43.08], [-2.67, 3.27, 43.04], [-5.97, 5.61, 41.27], [-1.51, 2.46, 41.27], [-1.58, 9.52, 41.27], [-3.72, 6.47, 41.27], [-2.67, 3.27, 39.5], [-0.36, 8.74, 39.46], [-2.6, 5.59, 39.45], [-7.14, 6.43, 39.41], [-1.5, 2.45, 37.64], [-5.98, 5.61, 37.64], [-3.81, 6.36, 37.64], [-1.49, 9.63, 37.64], [-7.13, 6.43, 35.87], [-2.6, 5.59, 35.83], [-0.37, 8.74, 35.83], [-2.67, 3.27, 35.78], [-5.88, 5.57, 34.11], [-1.55, 2.44, 34.02], [-1.52, 9.49, 34.01], [-3.67, 6.46, 33.98], [-2.6, 3.24, 32.15], [-0.32, 8.66, 32.16], [-2.53, 5.57, 32.13], [-7.26, 6.44, 32.43], [-3.94, 8.63, 30.38], [-6.19, 5.54, 30.73], [-4.1, 6.24, 30.51], [-1.72, 9.61, 30.57], [-6.86, 6.47, 28.78], [-6.84, 8.88, 28.59], [-5.17, 11.37, 49.68], [-4.69, 9.48, 50.48], [0.93, 5.33, 48.14], [-3.73, 8.91, 48.64], [0.71, 3.14, 48.66], [2.89, 6.56, 48.46], [-4.88, 9.57, 46.76], [-7.08, 8.81, 46.77], [-4.82, 11.87, 46.71], [-0.44, 6.45, 46.66], [-3.74, 8.76, 44.9], [0.72, 5.61, 44.9], [2.89, 6.36, 44.89], [0.74, 3.32, 44.9], [-0.44, 6.43, 43.13], [-4.83, 11.9, 43.08], [-7.06, 8.74, 43.08], [-4.9, 9.59, 43.04], [0.73, 5.61, 41.27], [-3.75, 8.77, 41.27], [0.66, 3.2, 41.27], [2.97, 6.47, 41.27], [-4.9, 9.59, 39.5], [-7.06, 8.74, 39.46], [-4.83, 11.9, 39.45], [-0.44, 6.43, 39.41], [-3.74, 8.76, 37.64], [0.72, 5.61, 37.64], [2.89, 6.36, 37.64], [0.74, 3.32, 37.64], [-0.44, 6.43, 35.87], [-4.83, 11.9, 35.83], [-7.06, 8.74, 35.83], [-4.9, 9.59, 35.78], [0.66, 5.65, 33.94], [-3.71, 8.77, 34.02], [0.59, 3.24, 34.09], [2.92, 6.47, 34.0], [-4.94, 9.59, 32.27], [-7.04, 8.71, 32.43], [-4.92, 11.9, 32.17], [-0.36, 6.38, 32.0], [-1.0, 2.32, 30.71], [0.8, 5.65, 30.06], [3.16, 6.41, 30.17], [1.06, 3.33, 30.52], [-1.97, 6.54, 28.64], [-2.07, 8.84, 28.4]], "relaxed_positions_A": [[-2.23, 9.51, 7.18], [-4.47, 7.82, 7.37], [-2.23, 6.38, 7.12], [-4.46, 6.31, 9.43], [-2.23, 11.02, 9.42], [-4.47, 9.48, 9.4], [-2.23, 9.47, 11.65], [-4.46, 7.89, 11.65], [-2.23, 6.31, 11.65], [-4.46, 6.31, 13.88], [-6.69, 4.73, 13.88], [-4.46, 9.47, 13.88], [-2.23, 9.47, 16.12], [-4.46, 7.89, 16.12], [-2.23, 6.31, 16.12], [-4.46, 6.31, 18.35], [-6.69, 4.73, 18.35], [-4.46, 9.47, 18.35], [-2.23, 9.47, 20.58], [-4.46, 7.89, 20.58], [-2.23, 6.31, 20.58], [-4.49, 6.32, 22.84], [-2.23, 11.04, 22.81], [-4.46, 9.46, 22.82], [-2.25, 9.47, 25.08], [-4.46, 7.86, 25.1], [-2.24, 6.33, 25.02], [-4.4, 6.5, 27.61], [-6.74, 4.8, 27.2], [-4.46, 9.62, 27.38], [2.23, 3.2, 7.18], [-0.0, 1.51, 7.37], [-6.69, 6.38, 7.12], [-4.46, 12.62, 9.43], [2.23, 4.71, 9.42], [-0.0, 3.17, 9.4], [2.23, 3.16, 11.65], [0.0, 1.58, 11.65], [-6.69, 6.31, 11.65], [0.0, 0.0, 13.88], [2.23, 4.73, 13.88], [0.0, 3.16, 13.88], [-6.69, 9.47, 16.12], [0.0, 1.58, 16.12], [-6.69, 6.31, 16.12], [0.0, 0.0, 18.35], [2.23, 4.73, 18.35], [0.0, 3.16, 18.35], [2.23, 3.16, 20.58], [0.0, 1.58, 20.58], [-6.69, 6.31, 20.58], [-8.91, 6.3, 22.81], [2.24, 4.72, 22.8], [0.01, 3.15, 22.79], [-6.69, 9.43, 25.04], [-0.02, 1.55, 25.04], [-6.72, 6.31, 25.1], [4.25, 6.46, 27.49], [2.2, 4.59, 27.13], [-0.08, 3.28, 27.13], [-2.23, 3.2, 7.18], [-0.0, 7.82, 7.37], [2.23, 6.38, 7.12], [0.0, 6.31, 9.43], [-2.23, 4.71, 9.42], [-4.47, 3.17, 9.4], [-2.23, 3.16, 11.65], [0.0, 7.89, 11.65], [2.23, 6.31, 11.65], [0.0, 6.31, 13.88], [-2.23, 4.73, 13.88], [-4.46, 3.16, 13.88], [-2.23, 3.16, 16.12], [0.0, 7.89, 16.12], [2.23, 6.31, 16.12], [0.0, 6.31, 18.35], [-2.23, 4.73, 18.35], [-4.46, 3.16, 18.35], [-2.23, 3.16, 20.58], [0.0, 7.89, 20.58], [2.23, 6.31, 20.58], [0.0, 6.31, 22.8], [-2.24, 4.76, 22.78], [-0.02, 9.48, 22.78], [-2.24, 3.14, 24.96], [-0.0, 7.91, 24.97], [2.27, 6.31, 25.01], [0.13, 6.5, 27.26], [-2.17, 4.82, 27.15], [-4.39, 3.39, 27.15], [-2.93, 5.06, 49.7], [-2.45, 3.17, 50.5], [-5.75, 5.33, 48.15], [-1.49, 2.6, 48.66], [-1.51, 9.45, 48.68], [-3.79, 6.55, 48.48], [-2.64, 3.25, 46.78], [-0.38, 8.81, 46.79], [-2.58, 5.55, 46.73], [-7.13, 6.45, 46.68], [-1.5, 2.45, 44.92], [-5.97, 5.61, 44.92], [-3.8, 6.36, 44.91], [-1.49, 9.63, 44.91], [-7.13, 6.43, 43.15], [-2.59, 5.59, 43.1], [-0.36, 8.74, 43.1], [-2.67, 3.27, 43.06], [-5.96, 5.61, 41.29], [-1.51, 2.45, 41.29], [-1.57, 9.51, 41.29], [-3.72, 6.47, 41.29], [-2.66, 3.27, 39.52], [-0.36, 8.74, 39.47], [-2.59, 5.59, 39.47], [-7.13, 6.43, 39.43], [-1.5, 2.45, 37.66], [-5.97, 5.61, 37.66], [-3.8, 6.36, 37.66], [-1.49, 9.63, 37.66], [-7.13, 6.43, 35.89], [-2.59, 5.59, 35.85], [-0.36, 8.74, 35.84], [-2.67, 3.27, 35.8], [-5.88, 5.57, 34.12], [-1.54, 2.44, 34.03], [-1.51, 9.49, 34.01], [-3.66, 6.47, 33.99], [-2.59, 3.25, 32.16], [-0.31, 8.68, 32.16], [-2.52, 5.59, 32.14], [-7.26, 6.45, 32.45], [-3.97, 8.63, 30.35], [-6.19, 5.54, 30.75], [-4.09, 6.23, 30.53], [-1.74, 9.61, 30.57], [-6.85, 6.48, 28.8], [-6.8, 8.87, 28.58], [-5.16, 11.37, 49.7], [-4.68, 9.48, 50.5], [0.94, 5.33, 48.15], [-3.73, 8.91, 48.66], [0.72, 3.13, 48.68], [2.9, 6.55, 48.48], [-4.88, 9.56, 46.78], [-7.07, 8.81, 46.79], [-4.81, 11.86, 46.73], [-0.44, 6.45, 46.68], [-3.73, 8.76, 44.92], [0.72, 5.61, 44.92], [2.89, 6.36, 44.91], [0.75, 3.31, 44.91], [-0.43, 6.43, 43.15], [-4.82, 11.9, 43.1], [-7.06, 8.74, 43.1], [-4.9, 9.58, 43.06], [0.73, 5.61, 41.29], [-3.74, 8.77, 41.29], [0.66, 3.2, 41.29], [2.98, 6.47, 41.29], [-4.9, 9.58, 39.52], [-7.05, 8.74, 39.47], [-4.82, 11.9, 39.47], [-0.43, 6.43, 39.43], [-3.73, 8.76, 37.66], [0.72, 5.61, 37.66], [2.89, 6.36, 37.66], [0.75, 3.31, 37.66], [-0.43, 6.43, 35.89], [-4.82, 11.9, 35.85], [-7.06, 8.74, 35.84], [-4.9, 9.58, 35.8], [0.67, 5.64, 33.96], [-3.71, 8.78, 34.02], [0.6, 3.23, 34.1], [2.93, 6.47, 34.02], [-4.95, 9.59, 32.28], [-7.06, 8.73, 32.4], [-4.92, 11.89, 32.19], [-0.35, 6.39, 32.02], [-1.0, 2.34, 30.69], [0.82, 5.68, 30.08], [3.16, 6.42, 30.19], [1.06, 3.35, 30.49], [-1.97, 6.57, 28.65], [-2.08, 8.85, 28.38]], "largest_force_eV_per_A": 0.013}, "notes_on_the_results": {"warnings": ["In the slab of Cu₂ZnGeS₄, the elements' potentials have shifted from the bulk's by amounts that differ by 0.26 eV, and their mean places its edges.", "Cu₂ZnGeS₄'s bare levels, and so the dipole, are those of its partly filled plane, and may be far from a real surface's. So may the line-up, where the crystals hardly bond.", "The joined cell has next to no gap in r²SCAN, so the offsets depend on how the states there are filled.", "The joined cell has rearranged, moving an atom of Cu in Cu₂ZnGeS₄ by 1.7 Å, and another search could end elsewhere.", "The crystals have begun to react or mix, and the values include that. These atoms have lost at least half of their shortest bonds to their own crystal, and are bonded to the other: 1 S of Cu₂ZnGeS₄ (from Ge to Ni)."]}, "run_times": ["structure search with the learned potential PET-MAD and D3 (186 atoms): 429 s on 16 vCPUs (AMD EPYC).", "r²SCAN+rVV10 potentials and edges of a bulk crystal in our DFT code, 2 runs (3 to 8 atoms): 7 s each on 16 vCPUs (AMD EPYC, Intel Xeon).", "HSE06 band edges of a bulk crystal in our DFT code, 2 runs (3 to 8 atoms): 7 to 18 s each on 16 vCPUs (AMD EPYC).", "r²SCAN+rVV10 relaxation of a slab in our DFT code, 3 runs (90 to 186 atoms): 96 to 1,001 s each on 16 vCPUs (AMD EPYC, Intel Xeon).", "r²SCAN+rVV10 single point of a slab in our DFT code, 3 runs (90 to 186 atoms): 48 to 805 s each on 16 vCPUs (AMD EPYC, Intel Xeon)."]}